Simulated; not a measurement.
{"formula": "CsKPoO3", "space_group": "P-3m1", "property": "band gap", "method": {"name": "HSE06, without phonons or spin–orbit coupling, but for the values that name the coupling", "program": "dft", "known_error": "In our tests on crystals other than halides to which it gave 4 to 6 eV, HSE06 missed 14 measured band gaps by 0.4 eV on average, nearly always too narrow, and 28 edges of absorption by as much, either way."}, "notes": ["The change that spin–orbit coupling makes to the gap is from HSE06 made self-consistent with it.", "The remaining notes are on the crystal's structure and ground state.", "Rough estimates, from structures that learned potentials relaxed, put some other structures of this formula higher, and DFT didn't calculate them.", "Nearly all the compounds of Po from which the hull is built are copies of like elements' compounds, so a missing competing phase is likelier than usual."], "structure": {"cell": {"a": 6.546, "c": 7.533}, "sites": [["Cs", "2d", "1/3", "2/3", 0.1246], ["K", "1a", 0, 0, 0], ["K", "1b", 0, 0, 0.5], ["Po", "2d", "1/3", "2/3", 0.6367], ["O", "6i", 0.1801, 0.8199, 0.7595]], "relaxed_in": "r²SCAN", "starting_structure": "a guess, made by putting other elements into another crystal's structure, with its cell estimated from like compounds, by learned potentials and a fit to DFT's volumes"}, "values": {"band_gap_eV": 4.39, "gap_type": "indirect", "valence_top_at": "A", "conduction_bottom_at": "K", "least_direct_gap_eV": 4.59, "least_direct_gap_at": "H", "band_gap_with_spin_orbit_eV": 4.34, "least_direct_gap_with_spin_orbit_eV": 4.45}, "ground_state": {"method": "r²SCAN", "program": "dft", "energy_above_hull_meV_per_atom": 23, "band_gap_eV": 3.59, "band_gap_with_spin_orbit_eV": 3.54, "magnetic_order": "none"}, "run_times": {"this_property": ["HSE06 single point with band energies (12 atoms, 18 k-points, bands at 3 k-points): 34 s on 16 vCPUs (Intel Xeon).", "HSE06 single point (12 atoms, 18 k-points): 18 s on 16 vCPUs (Intel Xeon).", "HSE06+SOC single point (12 atoms, 18 k-points): 2.9 min on 16 vCPUs (Intel Xeon).", "Together these used 60 vCPU-minutes."]}}